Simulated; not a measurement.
{"film": "amorphous In–Ga–Zn oxide (In:Ga:Zn = 4:1:1)", "defect": "one H in an oxygen vacancy", "series": "Single H atoms in oxygen vacancies in amorphous In–Ga–Zn oxide (In:Ga:Zn = 4:1:1), from site to site", "method": "Plane-wave PAW DFT in our DFT code, at the one k-point (¼, ¼, ¼) and at the film's own fixed lattice. r²SCAN found the structures, with the middle of a smooth cutoff at 330 eV in the searches and then at 540 eV. HSE06, DD-PBE0 and HISS are single points at those structures, at 510 eV. DD-PBE0 has 1/ε∞ = 0.257 of exact exchange, by the film's calculated ε∞, and HISS is a double range-separated hybrid. An even number of electrons was relaxed without spin, and then tested for a lower magnetic state in r²SCAN, but in the hybrids only at saddles with a narrow gap. \"HSE06, relaxed\" is no single point, but has each structure converged again in HSE06. At each charge DFT relaxed starting structures about the site, and for a full shell that stayed there a learned potential proposed more. The lowest form at the site was taken, which needn't be the lowest in the cell. Where hops were searched, it then settled, step by step, into any lower minimum that it reaches with its electrons kept, either over less than 0.2 eV or, if that minimum is no hop away, by a way no higher than its lowest hop. Values are for the settled form unless they say otherwise. Only forms with the H on metal were searched, and a hydroxyl beside trapped electrons may lie lower. Further electrons count as the defect's if a metal within 4.2 Å of the H has a good share of them, so their trap may be a new bond beside it. Some starts at −1 moved metals or an O by 1 to 3 Å to make room for one, and how fast such a form arises is unknown. The learned potential followed up only the first round of those starts, and only where that gave a new or lower form. A hop moves an O or H by over 1.5 Å to another site, or changes what an H is bonded to. It keeps any trapped electrons at every minimum and saddle on its way, and in r²SCAN has a barrier back of at least 0.15 eV. Its barrier is r²SCAN's highest saddle over the start, with no zero-point energy or correction for images. Where it has several, those within 0.1 eV of that one were tested too, and some lower ones, as where its prefactor is large. Its rate adds the waiting time over any of them that lengthens the wait by a quarter or more in some method. An untested one may still be the slowest. A rate is along that one way, and counts no time in any minimum but the start. A hop's end may fall further. A single hop may be undone, so these aren't the activation energies of diffusion. Climbing-image nudged elastic bands (NEBs) ran towards the likeliest neighbouring minima. A saddle was sought at each hump, and any that converged was relaxed down both sides, until saddles, or NEBs with no hump, joined the two ends, or a few rounds had run. The lowest hops found are given, with each sort of end in turn. Rates are from harmonic transition-state theory with quantum modes and no thermal expansion, times Skodje and Truhlar's tunnelling factor for a parabolic barrier. A prefactor is one saddle's rate divided by exp(−barrier/kT), so it includes the zero-point energy, which the barrier leaves out. Every method's rate has r²SCAN's prefactor, in which any other mode within 15 cm⁻¹ of zero counts as 15. The modes are the whole cell's, at the lower cutoff. Structures and charges are r²SCAN's. In, Ga and Zn count as bonded to O within 2.65, 2.35 and 2.5 Å, and to H within 2.45, 2.2 and 2.25. A bond to O is broken or made if it passes that by 0.15 Å on both sides. Coordinates are in Å from the O, the vacant site, the H or the middle of two H.", "film's_making": "The film is modelled by 7 cubic, periodic and stoichiometric cells of 174 atoms, with no surface and no hydrogen of their own. A learned potential cooled each from a melt, at 10 K/ps from 1,900 to 700 K, at no pressure. 1 more of this film's cells was dropped for beginning to crystallise. r²SCAN relaxed the cells to zero pressure, though a cube keeps a shear stress of about 1 GPa, and aged them: it put a vacancy (neutral, and +2) or a proton at each O, or a hydride beside each metal atom, relaxed, undid that and relaxed again, and kept any form that was over 0.04 eV lower with no O–O or metal–metal bond. A wider search can still find lower ones. A sputtered or ALD film isn't made so, and its structure may differ.", "known_errors": "At 34 sites r²SCAN's search was repeated with twice the effort and another seed. Of their 50 lowest barriers, 37 stayed within 0.05 eV. The rest moved by a median of 24%, and three several-fold, mostly as the defect began in another form. At the full cutoff and with opposite finite differences, 12 hops' r²SCAN prefactors moved by 0.08 of a decade (root mean square; 20%), but the harmonic approximation itself wasn't tested. Converged again in cells eight times as large, in r²SCAN at the lower cutoff, 61 barriers moved by 0.10 eV (root mean square; 12% of their mean), and most where the defect rearranges the film widely. Nine more had saddles whose filled level lay over r²SCAN's conduction edge or within 0.3 eV of it, and at least four of those ionised. Even with their electrons kept at the defect, the nine fell by 25% on average (17% in HSE06 at those structures), and two by over 75%. At the same structures, 31 r²SCAN barriers differed in VASP by 0.05 eV (root mean square; 6%). Against the RPA at the same structures, 36 barriers of defects with H were on average 12% lower in r²SCAN, and 7 to 8% in HSE06 and DD-PBE0, while HISS's scattered by 12%. For 24 of bare vacancies, the root mean square difference was 5% in HSE06 and DD-PBE0, 10% in r²SCAN and 14% in HISS.", "lab_check": "We found no measured barrier or rate that is known to be this defect's, so these values are unchecked. Models of films' anneals and transistors' drift that were built on like calculations have missed their tests against measurements.", "cell": {"atoms": "In48 Ga12 Zn12 O102", "side_Å": 13.18, "film's_density_g/cm³": 6.37}, "site": "cell 3, site 166 (In2GaZn), an O that was chosen at random, apart from its cell's others", "charges": [{"charge": "+1", "start": {"vacant_O_site_in_the_perfect_film": {"its_metals_(and_how_many_O_each_has)": "Ga at 2.00 Å (5 O), Zn at 2.07 Å (5 O), In at 2.27 Å (6 O), In at 2.30 Å (6 O)", "Bader_charge_e": -1.33, "electron's_potential_energy_over_the_mean_at_O_eV": 0.46}, "hydrogen_is": "H on metal", "hydrogen": [{"nearest_O_Å": 2.477, "its_metals": "Ga at 1.79 Å (4 O), Zn at 2.21 Å (4 O), In at 2.28 Å (5 O)", "Bader_charge_e": -0.53}]}, "search": "36 relaxations at neighbouring places, 18 NEBs and 20 saddles", "ionising": "It can give electrons to the conduction band, as it becomes a hydroxyl. In r²SCAN the lowest such way found has its top 1.15 eV over the start. That is only an upper bound, and has no rate, since the band lies well over its true edge at this k-point.", "hops": [{"hop": "H moves among the metals", "saddles_on_the_way": 3, "at_the_highest": "a rearrangement on the way", "H_moves_Å": [1.58], "film's_change": {"furthest_move": "In by 1.23 Å", "move_over_0.5_Å": "3 In, 2 Zn, 8 O and 1 Ga", "bonds_broken": "5 In–O and 2 Zn–O", "bonds_made": "3 In–O and 3 Zn–O"}, "saddle": {"its_unstable_mode_moves_most": "H", "hydrogen": [{"nearest_O_Å": 2.4, "its_metals": "In at 2.01 Å (5 O), In at 2.42 Å (5 O)", "Bader_charge_e": -0.5}], "atoms_within_3.5_Å_of_the_moving_H_xyz": "H 0.00 0.00 0.00; In 1.99 0.17 0.17; Ga -0.35 1.07 -1.95; O 1.34 1.49 -1.31; In -0.49 1.30 1.99; O -0.91 -0.88 2.20; O -1.99 1.34 -1.13; Zn -2.11 -1.63 0.73; O 1.64 1.23 2.02; O 1.89 -1.54 1.55; O -2.20 -1.79 -1.32; O -0.49 -0.35 -3.18; In -0.41 -2.29 -2.29; O -0.38 3.12 0.93; O 2.93 -1.39 -0.99; O 0.29 -3.36 -0.68", "imaginary_wavenumber_cm⁻¹": 172}, "end": {"hydrogen_is": "H on metal", "hydrogen": [{"nearest_O_Å": 2.48, "its_metals": "In at 1.82 Å (5 O)", "Bader_charge_e": -0.44}]}, "end_over_the_start_eV": {"r²SCAN": 0.1, "HSE06": 0.19, "DD-PBE0": 0.19, "HISS": 0.25, "HSE06, relaxed": 0.16}, "barrier_eV": {"r²SCAN": 0.29, "HSE06": 0.37, "DD-PBE0": 0.37, "HISS": 0.47, "HSE06, relaxed": 0.36}, "barrier's_range_across_methods": {"eV": 0.18, "percent_of_their_mean": 49}, "zero-point_change_eV": -0.09, "other_saddles_that_slow_it": [{"over_r²SCAN's_highest_eV": {"r²SCAN": -0.17, "HSE06": -0.17, "DD-PBE0": -0.17, "HISS": -0.19}, "imaginary_wavenumber_cm⁻¹": 24, "zero-point_change_eV": -0.05, "prefactor_THz": {"100 °C": 28.0, "250 °C": 24.0, "400 °C": 23.0}}, {"over_r²SCAN's_highest_eV": {"r²SCAN": -0.22, "HSE06": -0.25, "DD-PBE0": -0.25, "HISS": -0.3}, "imaginary_wavenumber_cm⁻¹": 62, "zero-point_change_eV": -0.01, "prefactor_THz": {"100 °C": 3.3, "250 °C": 3.3, "400 °C": 3.3}}], "rates": {"100 °C": {"prefactor_THz": 220.0, "log10_of_the_rate_per_second": {"r²SCAN": 10.4, "HSE06": 9.4, "DD-PBE0": 9.3, "HISS": 7.9, "HSE06, relaxed": 9.4}, "range_in_decades": 2.4, "H's_rate_over_D's": 1.3}, "250 °C": {"prefactor_THz": 150.0, "log10_of_the_rate_per_second": {"r²SCAN": 11.2, "HSE06": 10.5, "DD-PBE0": 10.5, "HISS": 9.6, "HSE06, relaxed": 10.6}, "range_in_decades": 1.6, "H's_rate_over_D's": 1.1}, "400 °C": {"prefactor_THz": 130.0, "log10_of_the_rate_per_second": {"r²SCAN": 11.6, "HSE06": 11.1, "DD-PBE0": 11.1, "HISS": 10.4, "HSE06, relaxed": 11.1}, "range_in_decades": 1.2, "H's_rate_over_D's": 1.1}}, "notes": ["Its rates, and H's over D's (in r²SCAN), count the other saddles given too, while the barrier and the prefactor beside them are those of r²SCAN's highest alone. A height over it is from single points at both saddles, as the search left them, with spin tested only at a narrow gap. Relaxed HSE06 takes HSE06's."]}, {"hop": "H moves among the metals", "saddles_on_the_way": 4, "H_moves_Å": [3.6], "film's_change": {"furthest_move": "Zn by 0.93 Å", "move_over_0.5_Å": "1 Zn, 4 O and 1 In", "bonds_broken": "5 In–O, 1 Ga–O and 1 Zn–O", "bonds_made": "2 In–O and 1 Zn–O"}, "saddle": {"its_unstable_mode_moves_most": "H", "hydrogen": [{"nearest_O_Å": 2.213, "its_metals": "In at 1.83 Å (5 O)", "Bader_charge_e": -0.41}], "atoms_within_3.5_Å_of_the_moving_H_xyz": "H 0.00 0.00 0.00; In 1.40 0.06 1.17; O -2.11 -0.64 0.18; Ga 1.40 0.56 -1.65; O 1.45 1.92 -0.27; O -0.31 0.76 -2.35; In -1.42 0.21 2.05; O -0.03 -1.26 2.23; O 2.37 -0.87 -0.59; In -2.24 0.53 -1.54; O 0.26 1.60 2.25", "imaginary_wavenumber_cm⁻¹": 132}, "end": {"hydrogen_is": "H on metal", "hydrogen": [{"nearest_O_Å": 2.395, "its_metals": "Ga at 1.69 Å (4 O), In at 2.05 Å (5 O)", "Bader_charge_e": -0.46}]}, "end_over_the_start_eV": {"r²SCAN": 1.13, "HSE06": 1.24, "DD-PBE0": 1.24, "HISS": 1.39, "HSE06, relaxed": 1.23}, "barrier_eV": {"r²SCAN": 1.54, "HSE06": 1.64, "DD-PBE0": 1.65, "HISS": 1.87, "HSE06, relaxed": 1.62}, "barrier's_range_across_methods": {"eV": 0.33, "percent_of_their_mean": 20}, "zero-point_change_eV": -0.06, "rates": {"100 °C": {"prefactor_THz": 220.0, "log10_of_the_rate_per_second": {"r²SCAN": -6.4, "HSE06": -7.8, "DD-PBE0": -8.0, "HISS": -10.9, "HSE06, relaxed": -7.6}, "range_in_decades": 4.5, "H's_rate_over_D's": 1.0}, "250 °C": {"prefactor_THz": 200.0, "log10_of_the_rate_per_second": {"r²SCAN": -0.5, "HSE06": -1.5, "DD-PBE0": -1.6, "HISS": -3.7, "HSE06, relaxed": -1.3}, "range_in_decades": 3.2, "H's_rate_over_D's": 1.0}, "400 °C": {"prefactor_THz": 190.0, "log10_of_the_rate_per_second": {"r²SCAN": 2.8, "HSE06": 2.0, "DD-PBE0": 1.9, "HISS": 0.3, "HSE06, relaxed": 2.1}, "range_in_decades": 2.5, "H's_rate_over_D's": 1.0}}}]}], "note_on_the_runs": "A run of rough relaxations has up to four, with the time of all and the steps of the longest.", "run_times": ["rough r²SCAN relaxations of a search, in our DFT code, 9 runs (174 atoms): 341 to 585 s each on 8 vCPUs (AMD EPYC).", "rough r²SCAN bands, with their saddles and descents, in our DFT code, 18 runs (174 atoms): 123 to 2,444 s each on 8 vCPUs (AMD EPYC).", "r²SCAN saddle search and single point, in our DFT code, 3 runs (174 atoms): 244 to 361 s each on 8 vCPUs (AMD EPYC).", "single points in HSE06, DD-PBE0, HISS, with the search for lower states, in our DFT code, 4 runs (174 atoms): 42 to 59 s each on one H200.", "HSE06 saddle search and single point, in our DFT code, 2 runs (174 atoms): 31 to 33 s each on one H200.", "r²SCAN relaxation and single point, in our DFT code, 2 runs (174 atoms): 216 to 249 s each on 8 vCPUs (AMD EPYC).", "HSE06 relaxation and single point, in our DFT code, 2 runs (174 atoms): 27 to 29 s each on one H200.", "the whole cell's rough r²SCAN force constants, by finite differences, in our DFT code, 3 runs (174 atoms): 202 to 215 s each on one H200.", "the whole cell's rough r²SCAN force constants, by finite differences, in our DFT code, 2 runs (174 atoms): 211 to 244 s each on one H100.", "single points in r²SCAN, HSE06, DD-PBE0, HISS, with the search for lower states, in our DFT code, 3 runs (174 atoms): 42 to 64 s each on one H100."]}